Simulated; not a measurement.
{"property": "local vibrational modes of a defect", "host": "bixbyite Sc₂O₃", "formula": "Sc2O3", "defect": "Al on a site of Sc paired with Zr on a site of Sc", "symbol": "Al_Sc–Zr_Sc", "charge": "0", "space_group_of_the_host": "Ia-3", "series": ["Local modes of Al on a site of Sc paired with another defect, in bixbyite Sc₂O₃", "Local modes of Al_Sc–Zr_Sc in bixbyite Sc₂O₃, by charge", "Local modes of Al_Sc–Zr_Sc(0) across hosts"], "method": "Every value is calculated by DFT, and not measured, in the plane-wave PAW program VASP 6.6.1, and is in the meta-GGA r²SCAN unless it's under another method's name. The cell has 80 sites, on the lattice of r²SCAN in our DFT code, with one mean-value k-point, a cutoff of 500 eV and the PAW files Al, O_GW_new, Sc_sv_GW and Zr_sv_GW. Each run began with a rough one in PBEsol. The form and spin that it starts from were the lowest at this charge in HSE06, in a search of many sites, shapes and spins in our DFT code, on an earlier build, in which this charge is stable for some Fermi levels. That leaves out states whose carrier spreads into the host's bands. Such a search misses a lower form in about 4% of cases. r²SCAN relaxed that start, and moved the light atom (Al#1) by ±0.02 Å along three axes. The other force constants began as the perfect supercell's in r²SCAN, with guessed springs for new bonds. Those that a local mode needs were then calculated, by further moves along it, until at least 95% of it lay along calculated moves. That analysis is by our own code. To compare methods, the screened hybrid HSE06 and the GGAs PBEsol and RPBE were each set to relax the defect in that cell, and to move one light atom there along its stiffest axis. All keep that one lattice. Each method's own would change its values. There is no dispersion term, spin–orbit coupling, temperature or zero-point expansion of the lattice.", "lab_check": "For modes of heavier atoms, r²SCAN passed a check against 45 measured lines in semiconductors, with none in an oxide. It found no mode for one. Its harmonic values of the rest were 2.0% off on average and 9% at worst, and its changes between defects in one host were 8% off, with the right sign in 269 of the 270 that were over 3%. HSE06 was about 2% off, and PBEsol and RPBE 3 to 4% too low. Over both H and heavier atoms, 45 isotope shifts were 4.6% off. Most of the measured lines were read in abstracts, reviews and tables, and no mode in a gap of the host's bands was among them.", "known_error": "In 95 defects in oxides, nitrides and other crystals with wide gaps, a cell of about twice this size changed local modes by 0.5% on average and 2.6% at most, but for one that relaxed otherwise. A 2×2×2 k-mesh changed those of about 120 defects by 0.2% on average and 3% at most. Harder PAW files at 950 eV changed 115 defects' modes by 0.5% on average and 7% at most. Moving every atom changed three defects' by at most 0.2%. A mode near a band's edge can count as local in one cell and not in another, and one can be missed if it's weakly localised, above all in a gap, or if it lies mostly on a displaced neighbour. Under 1,000 cm⁻¹ HSE06's values, which come from its forces, are now and then rough. ", "definitions": "A local mode here lies outside the perfect crystal's phonon bands (over 1% above their top, or in a gap and 2.5% clear of them), and has at least 30% of its kinetic energy on the light atoms and their neighbours. The defect's other atoms may have modes of their own, which are given apart, and only where they were calculated and lie over 2% above the bands. The point group is that of the atoms within about 3 Å of the defect, to 0.05 Å. Modes that it makes degenerate are given as one, at their mean, since the cell's shape and its k-points can split them, and can lower the point group too. Wavenumbers are harmonic unless they're called anharmonic, and are for each element's commonest isotope. Whether a mode shows in infrared absorption or Raman scattering isn't calculated. A light atom's force constants and own wavenumbers are with every other atom held, along its three principal axes, and aren't lines of a spectrum. Its quartiles are those of the wavenumbers among which its kinetic energy along that axis is shared once all atoms move. Inside the host's bands these are rough, since they rest mostly on the perfect crystal's force constants, and are no sharp lines. A small v is a vacancy.", "notes": ["In the search this charge was stable over less than 0.15 eV of Fermi levels in HSE06, so it may not occur in equilibrium."], "structure_in_r²SCAN": {"shape": "One Al lies on a 6-fold site of Sc, with 6 O at 1.92 to 2.01 Å. One Zr lies on a 6-fold site of Sc, with 6 O at 2.07 to 2.22 Å. Those two atoms are 3.20 Å apart.", "point_group": "C1", "atoms_Å": {"Al#1": "0.000 0.000 0.000", "O#2": "-0.795 1.248 1.226", "O#3": "0.791 -1.255 -1.238", "O#4": "1.215 -0.805 1.295", "O#5": "1.270 1.276 -0.837", "O#6": "-1.331 -1.218 0.831", "O#7": "-1.271 0.884 -1.277", "Zr#8": "-2.372 2.147 0.125"}, "largest_force_left_eV/Å": 0.006}, "electrons_in_r²SCAN": {"net_spin_μB": 1, "moments_in_the_atoms'_spheres_μB": {"Zr#8": 0.18}, "least_gap_within_one_spin_at_the_k_point_eV": 1.0, "energies_of_other_net_spins_above_it_unrelaxed_eV": {"3 μB": 4.68}}, "top_of_the_host's_phonon_bands_in_r²SCAN": "703 cm⁻¹, from the force constants of a perfect cell of 160 sites. Those lack the long-range field of the longest longitudinal optical waves, which may lie higher, or in a gap. Without that field a gap among the optical bands can also close, and a mode in it then isn't listed.", "local_modes": "In r²SCAN none was found about Al#1, whose motion is shared among the host's own modes, or only weakly localised.", "light_atoms_in_r²SCAN": [{"atom": "Al#1", "neighbours_Å": {"O#2": 1.922, "O#3": 1.933, "O#4": 1.95, "O#5": 1.985, "O#6": 1.986, "O#7": 2.007}, "principal_axes": [{"axis": "-0.59 0.64 0.49", "force_constant_eV/Å²": 17.8, "own_wavenumber_cm⁻¹": 423, "quartiles_cm⁻¹": [340, 410, 460]}, {"axis": "-0.08 0.56 -0.82", "force_constant_eV/Å²": 13.5, "own_wavenumber_cm⁻¹": 369, "quartiles_cm⁻¹": [270, 330, 430]}, {"axis": "0.80 0.53 0.28", "force_constant_eV/Å²": 11.2, "own_wavenumber_cm⁻¹": 335, "quartiles_cm⁻¹": [240, 280, 370]}]}], "own_wavenumber_of_Al#1_along_its_stiffest_axis": {"by_method_cm⁻¹": {"r²SCAN": 423, "HSE06": 420, "PBEsol": 404, "RPBE": 416}, "methods'_range_as_%_of_their_mean": 4.7}, "bonds_by_method_Å": {"mean from Al#1 to O#2, O#3, O#4, O#5 and O#6": {"r²SCAN": 1.955, "HSE06": 1.958, "PBEsol": 1.964, "RPBE": 1.96}}, "host_crystal": {"primitive_cell_Å": ["4.9169 4.9169 4.9169", "4.9169 -4.9169 -4.9169", "-4.9169 4.9169 -4.9169"], "supercell_matrices": {"80 sites": [[1, 0, 1], [0, 1, 1], [-1, -1, 0]]}}, "run_times": ["r²SCAN relaxation, force constants and local modes, in VASP, in the small cell (80 atoms): 2,499 s on 16 vCPUs (AMD EPYC).", "HSE06 relaxation and displacements, in VASP, in the small cell (80 atoms): 4,597 s on 32 vCPUs (AMD EPYC).", "PBEsol relaxation and displacements, in VASP, in the small cell (80 atoms): 1,525 s on 16 vCPUs (AMD EPYC).", "RPBE relaxation and displacements, in VASP, in the small cell (80 atoms): 737 s on 16 vCPUs (AMD EPYC).", "r²SCAN single point at another spin, in VASP, in the small cell (80 atoms): 305 s on 16 vCPUs (Intel Xeon)."]}